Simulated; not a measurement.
{"reaction": "SnCl2 + BBr3 → SnBrCl + BBr2Cl", "what": "Exchange of ligands in the gas: Cl on Sn changes places with Br on the B of BBr3.", "about": "One reaction of two uncharged molecules in the gas. The first is a precursor for atomic layer or chemical vapour deposition, a fragment of one or the product of its earlier exchanges, and the other a co-reactant, etchant, by-product or radical that it may meet. Such reactions run where doses overlap, and are only analogues of those on a surface. The reaction was listed by rule, so the same pair may react faster in another way, and its molecules may never have been made. Each is taken as a monomer, though some, such as BH3 and many of Al's, dimerise. Formulas show which atoms are joined, and no multiple bonds.", "method": {"program": "PySCF 2.15.1, in Gaussian basis sets with density fitting. Elements beyond Kr have scalar-relativistic core potentials, and lighter ones no relativity.", "search": "The learned potential OrbMol-v2 searched each molecule's shapes, conformers and spins. It sought the path from random guesses with the bonds half made, and by drawing the free molecules together, and followed each saddle down on both sides. Isomers of one complex are taken to interconvert freely.", "structures": "The lowest few forms of each molecule and the lowest path's saddles were relaxed in ωB97X-D3(BJ), in def2-TZVP with def2-SVP on C and H. So were that path's intermediates, and the reactants' complex and the deepest one where the potential binds them by over 34 kJ/mol, in one whole spin. That functional also gave the harmonic vibrations (by finite differences), the dipoles, the Mayer bond orders and the Hirshfeld charges, whose free atoms are spherical, spin-restricted Hartree–Fock ones.", "energies": "Single points on those structures in def2-TZVPD, with no counterpoise correction. ωB97M-V is the main method, and each molecule has the spin that is lowest in it. Open shells are unrestricted, and so is a singlet saddle, pair's complex or molecule with a partly filled d shell, where ωB97X-D3(BJ) finds that lower. Those states were tested for stability only in that functional, from which the others start. The d⁰ molecules of Cr, Ru and Os were tested too, unless a doubt says otherwise, but are taken as open shells only where all four functionals prefer that by 8 kJ/mol or more, since exact exchange favours it. Other singlet molecules are restricted and untested. r²SCAN has no exact exchange, and usually puts barriers too low. Spin–orbit coupling is left out, but for the levels of free O, OH and halogen atoms, which are from separate first-order PBE0 runs in our DFT code.", "CCSD(T)": "On restricted Hartree–Fock orbitals with a frozen core, in def2-TZVPP, plus MP2's change on going to def2-QZVPP. It isn't extrapolated to a complete basis. Transition metals' outer s and p shells, and the d shells of Ga to Br and In to I, are correlated in these valence bases with no counterpoise correction, which overbinds their saddles and complexes (by up to 26 kJ/mol, or 39%, in a few tests in MP2).", "thermal_terms": "Ideal gases at 1 bar, of rigid rotors with unscaled harmonic vibrations, each in one conformer. The entropy of modes under about 100 cm⁻¹ is damped by Grimme's formula. All the methods share these terms.", "rates": "Transition-state theory from the free reactants over each saddle, with Eckart's tunnelling. That is in series with their meeting, as hard spheres 5 Å across, and with the products' parting, by detailed balance with such a meeting (or for a single product, with its falling apart at kT/h). They're forward rates, in the limit of high pressure, with any complex in a steady state. An error of 10 kJ/mol changes one eightfold at 300 °C. The shared entropies' error can be tenfold too, and isn't in the spread."}, "known_errors": ["Against measurements on small molecules, ωB97M-V missed three of our five marks. Its reaction enthalpies are off by 7 kJ/mol on average (8%) in 27 cases with no transition metal, which passed, and by 20 (24%) in 14 with one, which missed. Its 16 rates of abstraction are off threefold on average, which passed. Its 12 other rates are off twentyfold, and their changes between like cases by 106%, which missed. The worst are its only two of transition metals: Ti(NMe2)4 with NH3 is ten million times too slow, for no known reason, and Fe(CO)4 with H2, which changes spin, 20,000 times too fast. Its 20 activation energies are off by 7 kJ/mol (42%), which missed. In that order CCSD(T), which lacks that Ti case, is off by 6%, 16%, elevenfold, eightfold and 21%. Four more cases have no calculated rate. Nearly all the rates are of silanes and germanes, and none is of Mo, W, Ru, Rh or Ir, nor of an exchange between centres, a silylation, an addition to an oxo or a transfer of O.", "In 47 random cases with a rate, most of them small, a separate search from other random starts gave one over ten times higher in 1 (2%), by 300,000 times, and over ten times lower in 2.", "DFT refines only the potential's lowest saddle for a stage, unless that fails. "], "molecules": {"SnCl2": {"spin": "singlet", "reacting_bonds": ["Sn–Cl 2.35 Å, order 1.01"], "charges_e": ["Sn +0.49"], "dipole_D": 3.31, "symmetry_number": 2}, "BBr3": {"spin": "singlet", "reacting_bonds": ["B–Br 1.89 Å, order 1.38"], "charges_e": ["B +0.09"], "dipole_D": 0.0, "symmetry_number": 6}, "SnBrCl": {"spin": "singlet", "reacting_bonds": ["Sn–Br 2.49 Å, order 1.04"], "charges_e": ["Sn +0.46"], "dipole_D": 3.17, "symmetry_number": 1}, "BBr2Cl": {"spin": "singlet", "reacting_bonds": ["B–Cl 1.73 Å, order 1.36"], "charges_e": ["B +0.11"], "dipole_D": 0.04, "symmetry_number": 2}}, "reaction_enthalpy_at_298_K_kJ_mol": {"ωB97M-V": -22.5, "PW6B95-D3(BJ)": -23.6, "PBE0-D3(BJ)": -23.4, "r²SCAN-D4": -22.8, "CCSD(T)": -20.3, "range": "3.3 kJ/mol, 15% of their mean size", "signs": "agree"}, "of_which_zero_point_kJ_mol": 0.7, "reaction_entropy_at_298_K_J_mol_K": 14.3, "ωB97M-V_reaction_free_energy_at_1_bar_kJ_mol": {"100 °C": -27.8, "200 °C": -29.2, "300 °C": -30.5, "400 °C": -31.9}, "paths": [{"whole_spin": "singlet", "tries": 192, "path": "The lowest found. A lower one may exist.", "stages": [{"saddle_between": "the reactants' complex and an intermediate with both the old and the new bonds, by descents in DFT", "imaginary_mode_cm-1": "144i", "enthalpy_over_the_free_reactants_at_298_K_kJ_mol": {"ωB97M-V": -15.2, "PW6B95-D3(BJ)": -16.8, "PBE0-D3(BJ)": -17.5, "r²SCAN-D4": -13.6, "CCSD(T)": -15.5, "range": "3.9 kJ/mol, 25% of their mean size", "signs": "agree"}, "of_which_zero_point_kJ_mol": 0.6, "entropy_at_298_K_J_mol_K": -166.3, "parting": ["Sn–Cl 2.43 Å, order 0.79", "B–Br 1.95 Å, order 1.14"], "forming": ["Sn–Br 2.95 Å, order 0.31", "B–Cl 2.66 Å, order 0.26"], "charge_on_the_first_reactants_atoms_e": -0.09, "structure_Å": "Sn 0.00 0.00 0.00; Cl 2.27 0.40 0.49; Cl 0.35 -2.10 -1.17; Br -0.60 -4.88 0.72; B -1.07 -3.06 0.87; Br -2.76 -2.40 0.30; Br -0.11 -1.97 2.19"}, {"saddle_between": "an intermediate with both the old and the new bonds and the products' complex, by descents in DFT", "imaginary_mode_cm-1": "138i", "enthalpy_over_the_free_reactants_at_298_K_kJ_mol": {"ωB97M-V": -31.1, "PW6B95-D3(BJ)": -33.6, "PBE0-D3(BJ)": -34.5, "r²SCAN-D4": -29.3, "CCSD(T)": -29.6, "range": "5.2 kJ/mol, 16% of their mean size", "signs": "agree"}, "of_which_zero_point_kJ_mol": 1.0, "entropy_at_298_K_J_mol_K": -167.3, "parting": ["Sn–Cl 2.88 Å, order 0.27", "B–Br 2.69 Å, order 0.31"], "forming": ["Sn–Br 2.58 Å, order 0.80", "B–Cl 1.80 Å, order 1.13"], "charge_on_the_first_reactants_atoms_e": 0.14, "structure_Å": "Sn 0.00 0.00 0.00; Cl 2.17 -0.89 -0.21; Cl -1.06 -2.67 0.14; Br -3.53 -0.77 -0.29; B -2.35 -2.11 -0.97; Br -2.93 -3.31 -2.33; Br -0.75 -0.51 -2.41"}], "lowest_complexes_found": [{"what": "the products' complex", "enthalpy_over_the_free_reactants_at_298_K_kJ_mol": {"ωB97M-V": -47.4, "PW6B95-D3(BJ)": -50.8, "PBE0-D3(BJ)": -55.7, "r²SCAN-D4": -45.3, "range": "10.4 kJ/mol, 21% of their mean size", "signs": "agree"}, "entropy_at_298_K_J_mol_K": -170.0, "parting": ["Sn–Cl 3.51 Å, order 0.04", "B–Br 2.09 Å, order 0.89"], "forming": ["Sn–Br 2.74 Å, order 0.53", "B–Cl 1.80 Å, order 1.24"], "other_bonds_between_the_two": ["Sn–Br 2.74 Å, order 0.53"], "charge_on_the_first_reactants_atoms_e": 0.06}, {"what": "an intermediate with both the old and the new bonds", "enthalpy_over_the_free_reactants_at_298_K_kJ_mol": {"ωB97M-V": -39.8, "PW6B95-D3(BJ)": -41.9, "PBE0-D3(BJ)": -45.9, "r²SCAN-D4": -35.5, "range": "10.4 kJ/mol, 26% of their mean size", "signs": "agree"}, "entropy_at_298_K_J_mol_K": -165.6, "parting": ["Sn–Cl 2.66 Å, order 0.45", "B–Br 2.10 Å, order 0.88"], "forming": ["Sn–Br 2.73 Å, order 0.54", "B–Cl 1.90 Å, order 0.93"], "charge_on_the_first_reactants_atoms_e": 0.17}]}], "rates": {"°C": [100, 200, 300, 400], "log10_rate_constant_cm3_per_molecule_and_s": {"ωB97M-V": [-13.1, -13.5, -13.8, -14.0], "PW6B95-D3(BJ)": [-12.9, -13.4, -13.6, -13.8], "PBE0-D3(BJ)": [-12.8, -13.3, -13.6, -13.8], "r²SCAN-D4": [-13.4, -13.7, -13.9, -14.1], "CCSD(T)": [-13.1, -13.5, -13.8, -13.9], "range": [0.6, 0.4, 0.3, 0.3]}, "ωB97M-V_log10_chance_per_collision": [-3.5, -3.9, -4.2, -4.4], "ωB97M-V_limited_at_300_°C_by": "a saddle", "ωB97M-V_tunnelling_factor_at_the_highest_saddle": [1.0, 1.0, 1.0, 1.0]}, "doubts": ["Some of these results are doubtful; see the notes after them."], "notes_on_the_results": {"doubts": ["Its highest saddle lies below the free reactants in electronic energy, where transition-state theory overstates the rate. No barrier was sought on the way into the complex before it."]}, "run_times": ["search over shapes, conformers and spins, with the learned potential OrbMol-v2, 4 runs (3 to 4 atoms): 10 to 14 s each on 4 vCPUs (AMD EPYC).", "ωB97X-D3(BJ) relaxations and vibrations, and single points in four functionals, in PySCF, 2 runs (3 atoms): 57 to 172 s each on 4 vCPUs (AMD EPYC).", "ωB97X-D3(BJ) relaxations and vibrations, and single points in four functionals, in PySCF, 2 runs (4 atoms): 113 to 130 s each on 8 vCPUs (AMD EPYC).", "search for a reaction's path, with the learned potential OrbMol-v2, 2 runs (7 atoms): 150 to 257 s each on 16 vCPUs (AMD EPYC).", "ωB97X-D3(BJ) saddle search and vibrations, and single points in four functionals, in PySCF, 2 runs (7 atoms): 2,551 to 3,175 s each on 8 vCPUs (AMD EPYC).", "ωB97X-D3(BJ) relaxation of a complex, its vibrations, and single points in four functionals, in PySCF, 2 runs (7 atoms): 1,061 to 1,062 s each on 8 vCPUs (AMD EPYC).", "CCSD(T) in a triple-zeta basis, and MP2 in that and a quadruple-zeta one, in PySCF, 2 runs (7 atoms): 1,219 to 1,730 s each on 32 vCPUs (AMD EPYC).", "CCSD(T) in a triple-zeta basis, and MP2 in that and a quadruple-zeta one, in PySCF, 2 runs (3 atoms): 56 to 143 s each on 4 vCPUs (AMD EPYC).", "CCSD(T) in a triple-zeta basis, and MP2 in that and a quadruple-zeta one, in PySCF, 2 runs (4 atoms): 172 to 186 s each on 8 vCPUs (AMD EPYC)."]}